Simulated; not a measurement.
{"series": "Reactions with NH3 in the gas: addition, by its H–NH2, at a precursor's O", "what_changes": "the precursor, which may be a fragment of one or the product of its earlier exchanges, and may never have been made", "about": "These values are gathered from the members' own records, and the series may have further members that aren't given here. A pair of members is compared in the methods that have both. The methods disagree on it if two put it in opposite orders, each by more than any stated margin, and it's otherwise too close to tell if one is within that margin. Signs are counted likewise. A percentage is null where the mean size is within the margin. Agreement between methods doesn't show that they're right.", "quantities": [{"quantity": "the reaction's enthalpy at 298 K, in kJ/mol", "methods_and_checks": ["Single points in def2-TZVPD in PySCF, on ωB97X-D3(BJ) structures (or in a few cases ωB97X-V's) that the learned potential OrbMol-v2 proposed, with harmonic thermal terms. Each is one reaction of free molecules in the gas, which was listed by rule, and the pair may react faster in another way. Against measurements on small molecules, ωB97M-V missed three of our five marks. Its reaction enthalpies are off by 7 kJ/mol on average (8%) in 27 cases with no transition metal, which passed, and by 20 (24%) in 14 with one, which missed. Its 16 rates of abstraction are off threefold on average, which passed. Its 12 other rates are off twentyfold, and their changes between like cases by 106%, which missed. The worst are its only two of transition metals: Ti(NMe2)4 with NH3 is ten million times too slow, for no known reason, and Fe(CO)4 with H2, which changes spin, 20,000 times too fast. Its 20 activation energies are off by 7 kJ/mol (42%), which missed. In that order CCSD(T), which lacks that Ti case, is off by 6%, 16%, elevenfold, eightfold and 21%. Four more cases have no calculated rate. Nearly all the rates are of silanes and germanes, and none is of Mo, W, Ru, Rh or Ir, nor of an exchange between centres, a silylation, an addition to an oxo or a transfer of O."], "members": [{"member": "CrO2Cl2 + NH3 → CrO(NH2)(OH)Cl2", "note": "Its own record has doubts.", "ωB97M-V": 22.4, "PW6B95-D3(BJ)": 25.4, "PBE0-D3(BJ)": 21.7, "r²SCAN-D4": 56.3}, {"member": "MoO2(acac)2 + NH3 → MoO(acac)2(NH2)(OH) (acac is acetylacetonate, C5H7O2)", "note": "Its own record has doubts.", "ωB97M-V": 52.5, "PW6B95-D3(BJ)": 49.4, "PBE0-D3(BJ)": 42.4, "r²SCAN-D4": 41.5}, {"member": "MoO2Br2 + NH3 → MoO(NH2)(OH)Br2", "note": "Its own record has doubts.", "ωB97M-V": 23.7, "PW6B95-D3(BJ)": 23.8, "PBE0-D3(BJ)": 18.6, "r²SCAN-D4": 18.0}, {"member": "MoO2Cl2 + NH3 → MoO(NH2)(OH)Cl2", "note": "Its own record has doubts.", "ωB97M-V": 26.6, "PW6B95-D3(BJ)": 25.8, "PBE0-D3(BJ)": 21.1, "r²SCAN-D4": 18.9}, {"member": "MoO2I2 + NH3 → MoO(NH2)(OH)I2", "note": "Its own record has doubts.", "ωB97M-V": 20.1, "PW6B95-D3(BJ)": 21.9, "PBE0-D3(BJ)": 16.1, "r²SCAN-D4": 17.6}, {"member": "MoOCl3 + NH3 → Mo(NH2)(OH)Cl3", "note": "Its own record has doubts.", "ωB97M-V": -2.9, "PW6B95-D3(BJ)": -2.9, "PBE0-D3(BJ)": -8.7, "r²SCAN-D4": -9.4}, {"member": "MoOCl4 + NH3 → Mo(NH2)(OH)Cl4", "note": "Its own record has doubts.", "ωB97M-V": 78.4, "PW6B95-D3(BJ)": 68.5, "PBE0-D3(BJ)": 66.7, "r²SCAN-D4": 59.5}, {"member": "MoOF4 + NH3 → Mo(NH2)(OH)F4", "note": "Its own record has doubts.", "ωB97M-V": 61.6, "PW6B95-D3(BJ)": 55.0, "PBE0-D3(BJ)": 53.3, "r²SCAN-D4": 40.9}, {"member": "OsO4 + NH3 → OsO3(NH2)(OH)", "note": "Its own record has doubts.", "ωB97M-V": 73.8, "PW6B95-D3(BJ)": 73.6, "PBE0-D3(BJ)": 70.2, "r²SCAN-D4": 68.9}, {"member": "RuO4 + NH3 → RuO3(NH2)(OH)", "note": "Its own record has doubts.", "ωB97M-V": 95.9, "PW6B95-D3(BJ)": 94.5, "PBE0-D3(BJ)": 92.9, "r²SCAN-D4": 89.2}, {"member": "RuOF4 + NH3 → Ru(NH2)(OH)F4 (Ru(NH2)(OH)F4 as a triplet)", "note": "Its own record has doubts.", "ωB97M-V": -27.3, "PW6B95-D3(BJ)": -24.9, "PBE0-D3(BJ)": -39.8, "r²SCAN-D4": -47.1}, {"member": "VOCl3 + NH3 → V(NH2)(OH)Cl3", "note": "Its own record has doubts.", "ωB97M-V": 97.5, "PW6B95-D3(BJ)": 88.4, "PBE0-D3(BJ)": 86.2, "r²SCAN-D4": 78.4}, {"member": "WO2Cl2 + NH3 → WO(NH2)(OH)Cl2", "note": "Its own record has doubts.", "ωB97M-V": -16.2, "PW6B95-D3(BJ)": -11.4, "PBE0-D3(BJ)": -15.1, "r²SCAN-D4": -12.8}, {"member": "WOCl4 + NH3 → W(NH2)(OH)Cl4", "note": "Its own record has doubts.", "ωB97M-V": 35.7, "PW6B95-D3(BJ)": 30.4, "PBE0-D3(BJ)": 28.0, "r²SCAN-D4": 24.7}, {"member": "WOF4 + NH3 → W(NH2)(OH)F4", "note": "Its own record has doubts.", "ωB97M-V": 5.5, "PW6B95-D3(BJ)": 4.5, "PBE0-D3(BJ)": 2.8, "r²SCAN-D4": -3.1}], "agreement": {"margin": 4.0, "all methods": {"on_each_member's_sign": {"agree": 13, "disagree": 0, "too_close_to_tell": 2}, "on_each_pair's_order": {"agree": 91, "disagree": 5, "too_close_to_tell": 9}}, "PW6B95-D3(BJ) against ωB97M-V": {"on_each_member's_sign": {"agree": 14, "disagree": 0, "too_close_to_tell": 1}, "on_each_pair's_order": {"agree": 97, "disagree": 1, "too_close_to_tell": 7}, "mean_difference": -1.69, "mean_absolute_difference_as_percent_of_the_mean_size": 7.7, "mean_absolute_difference_in_changes_between_members_as_percent_of_their_mean_size": 10.8}, "PBE0-D3(BJ) against ωB97M-V": {"on_each_member's_sign": {"agree": 13, "disagree": 0, "too_close_to_tell": 2}, "on_each_pair's_order": {"agree": 98, "disagree": 0, "too_close_to_tell": 7}, "mean_difference": -6.06, "mean_absolute_difference_as_percent_of_the_mean_size": 14.5, "mean_absolute_difference_in_changes_between_members_as_percent_of_their_mean_size": 10.5}, "r²SCAN-D4 against ωB97M-V": {"on_each_member's_sign": {"agree": 13, "disagree": 0, "too_close_to_tell": 2}, "on_each_pair's_order": {"agree": 91, "disagree": 5, "too_close_to_tell": 9}, "mean_difference": -7.05, "mean_absolute_difference_as_percent_of_the_mean_size": 28.2, "mean_absolute_difference_in_changes_between_members_as_percent_of_their_mean_size": 28.4}}}, {"quantity": "the enthalpy of the fastest path's highest saddle over the free reactants at 298 K, in kJ/mol", "methods_and_checks": ["Single points in def2-TZVPD in PySCF, on ωB97X-D3(BJ) structures (or in a few cases ωB97X-V's) that the learned potential OrbMol-v2 proposed, with harmonic thermal terms. Each is one reaction of free molecules in the gas, which was listed by rule, and the pair may react faster in another way. Against measurements on small molecules, ωB97M-V missed three of our five marks. Its reaction enthalpies are off by 7 kJ/mol on average (8%) in 27 cases with no transition metal, which passed, and by 20 (24%) in 14 with one, which missed. Its 16 rates of abstraction are off threefold on average, which passed. Its 12 other rates are off twentyfold, and their changes between like cases by 106%, which missed. The worst are its only two of transition metals: Ti(NMe2)4 with NH3 is ten million times too slow, for no known reason, and Fe(CO)4 with H2, which changes spin, 20,000 times too fast. Its 20 activation energies are off by 7 kJ/mol (42%), which missed. In that order CCSD(T), which lacks that Ti case, is off by 6%, 16%, elevenfold, eightfold and 21%. Four more cases have no calculated rate. Nearly all the rates are of silanes and germanes, and none is of Mo, W, Ru, Rh or Ir, nor of an exchange between centres, a silylation, an addition to an oxo or a transfer of O."], "members": [{"member": "CrO2Cl2 + NH3 → CrO(NH2)(OH)Cl2", "note": "Its own record has doubts.", "ωB97M-V": 143.6, "PW6B95-D3(BJ)": 137.0, "PBE0-D3(BJ)": 128.5, "r²SCAN-D4": 118.1}, {"member": "MoO2(acac)2 + NH3 → MoO(acac)2(NH2)(OH) (acac is acetylacetonate, C5H7O2)", "note": "Its own record has doubts.", "ωB97M-V": 133.8, "PW6B95-D3(BJ)": 134.8, "PBE0-D3(BJ)": 127.1, "r²SCAN-D4": 111.6}, {"member": "MoO2Br2 + NH3 → MoO(NH2)(OH)Br2", "note": "Its own record has doubts.", "ωB97M-V": 98.8, "PW6B95-D3(BJ)": 96.4, "PBE0-D3(BJ)": 85.8, "r²SCAN-D4": 82.1}, {"member": "MoO2Cl2 + NH3 → MoO(NH2)(OH)Cl2", "note": "Its own record has doubts.", "ωB97M-V": 98.2, "PW6B95-D3(BJ)": 96.7, "PBE0-D3(BJ)": 85.9, "r²SCAN-D4": 81.1}, {"member": "MoO2I2 + NH3 → MoO(NH2)(OH)I2", "note": "Its own record has doubts.", "ωB97M-V": 98.0, "PW6B95-D3(BJ)": 95.0, "PBE0-D3(BJ)": 84.7, "r²SCAN-D4": 83.4}, {"member": "MoOCl3 + NH3 → Mo(NH2)(OH)Cl3", "note": "Its own record has doubts.", "ωB97M-V": 98.5, "PW6B95-D3(BJ)": 97.5, "PBE0-D3(BJ)": 86.6, "r²SCAN-D4": 83.3}, {"member": "MoOCl4 + NH3 → Mo(NH2)(OH)Cl4", "note": "Its own record has doubts.", "ωB97M-V": 154.1, "PW6B95-D3(BJ)": 145.6, "PBE0-D3(BJ)": 138.3, "r²SCAN-D4": 130.9}, {"member": "MoOF4 + NH3 → Mo(NH2)(OH)F4", "note": "Its own record has doubts.", "ωB97M-V": 147.8, "PW6B95-D3(BJ)": 142.9, "PBE0-D3(BJ)": 134.0, "r²SCAN-D4": 121.2}, {"member": "OsO4 + NH3 → OsO3(NH2)(OH)", "note": "Its own record has doubts.", "ωB97M-V": 124.8, "PW6B95-D3(BJ)": 123.2, "PBE0-D3(BJ)": 113.1, "r²SCAN-D4": 107.1}, {"member": "RuOF4 + NH3 → Ru(NH2)(OH)F4 (Ru(NH2)(OH)F4 as a triplet)", "note": "Its own record has doubts.", "ωB97M-V": 97.4, "PW6B95-D3(BJ)": 91.9, "PBE0-D3(BJ)": 75.7, "r²SCAN-D4": 67.6}, {"member": "VOCl3 + NH3 → V(NH2)(OH)Cl3", "note": "Its own record has doubts.", "ωB97M-V": 172.9, "PW6B95-D3(BJ)": 163.7, "PBE0-D3(BJ)": 156.3, "r²SCAN-D4": 147.5}, {"member": "WO2Cl2 + NH3 → WO(NH2)(OH)Cl2", "note": "Its own record has doubts.", "ωB97M-V": 68.3, "PW6B95-D3(BJ)": 70.0, "PBE0-D3(BJ)": 59.0, "r²SCAN-D4": 57.5}, {"member": "WOCl4 + NH3 → W(NH2)(OH)Cl4", "note": "Its own record has doubts.", "ωB97M-V": 123.8, "PW6B95-D3(BJ)": 119.8, "PBE0-D3(BJ)": 112.3, "r²SCAN-D4": 107.1}, {"member": "WOF4 + NH3 → W(NH2)(OH)F4", "note": "Its own record has doubts.", "ωB97M-V": 104.9, "PW6B95-D3(BJ)": 108.1, "PBE0-D3(BJ)": 99.1, "r²SCAN-D4": 93.3}], "agreement": {"margin": 4.0, "all methods": {"on_each_member's_sign": {"agree": 14, "disagree": 0}, "on_each_pair's_order": {"agree": 77, "disagree": 0, "too_close_to_tell": 14}}, "PW6B95-D3(BJ) against ωB97M-V": {"on_each_member's_sign": {"agree": 14, "disagree": 0}, "on_each_pair's_order": {"agree": 78, "disagree": 0, "too_close_to_tell": 13}, "mean_difference": -3.02, "mean_absolute_difference_as_percent_of_the_mean_size": 3.2, "mean_absolute_difference_in_changes_between_members_as_percent_of_their_mean_size": 13.2}, "PBE0-D3(BJ) against ωB97M-V": {"on_each_member's_sign": {"agree": 14, "disagree": 0}, "on_each_pair's_order": {"agree": 79, "disagree": 0, "too_close_to_tell": 12}, "mean_difference": -12.8, "mean_absolute_difference_as_percent_of_the_mean_size": 10.7, "mean_absolute_difference_in_changes_between_members_as_percent_of_their_mean_size": 13.7}, "r²SCAN-D4 against ωB97M-V": {"on_each_member's_sign": {"agree": 14, "disagree": 0}, "on_each_pair's_order": {"agree": 79, "disagree": 0, "too_close_to_tell": 12}, "mean_difference": -19.5, "mean_absolute_difference_as_percent_of_the_mean_size": 16.4, "mean_absolute_difference_in_changes_between_members_as_percent_of_their_mean_size": 20.9}}}]}